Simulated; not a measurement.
{"series": "On the (111) face of a fluorite difluoride, a metal atom takes 2 CO", "what_changes": "the compound", "about": "These values are gathered from the members' own records, and the series may have further members that aren't given here. A pair of members is compared in the methods that have both. The methods disagree on it if two put it in opposite orders, each by more than any stated margin, and it's otherwise too close to tell if one is within that margin. Signs are counted likewise. A percentage is null where the mean size is within the margin. Agreement between methods doesn't show that they're right.", "quantities": [{"quantity": "the energy to take up the last ligand, in eV", "methods_and_checks": ["A model of a step in thermal atomic layer etching. Materials and reagents are varied systematically, so this pair needn't be a known or workable etch. Each value is the energy of its equation's right side less the left, so a large positive one is a very unfavourable step. What isn't in square brackets is a gas. Each gas is the one written molecule, though some would condense or form dimers, as those of Al and Ga do strongly. Plane-wave PAW DFT, with no zero-point terms. Learned potentials proposed the structures, r²SCAN+rVV10 converged them, and any other method is a single point on those. RPBE has no dispersion term, so can put a state that dispersion binds, as it does a large adsorbed molecule, far too high. This sort of step hasn't been checked against measurements on surfaces. With two or more ligands on the atom, one search alone can miss a far lower form. "], "members": [{"member": "BaF₂", "note": "[Ba with 1 CO] + CO → [Ba with 2 CO].", "r²SCAN+rVV10": -0.18, "HSE06-D3(BJ)": -0.13, "rev-vdW-DF2": -0.1, "RPBE": 0.25, "ωB97M-V": -0.15}, {"member": "CaF₂", "note": "[Ca with 1 CO] + CO → [Ca with 2 CO]. With 2 CO, a CO is bound side-on, by its O too. In r²SCAN+rVV10 the last CO's uptake costs energy. Only forms that hold it on this Ca atom were counted, so that state may be a forced one, whose energy includes the cost of opening the site, or a lower form was missed. The bonds that tie the atom to the surface fall from 7 to 4. By a learned potential, the surface with 2 CO on its Ca atom is metastable by about 3.0 eV.", "r²SCAN+rVV10": 2.69, "HSE06-D3(BJ)": 2.78, "rev-vdW-DF2": 2.59, "RPBE": 2.86, "ωB97M-V": 2.91}, {"member": "CdF₂", "note": "[Cd with 1 CO] + CO → [Cd with 2 CO]. In r²SCAN+rVV10 the last CO's uptake costs energy. Only forms that hold it on this Cd atom were counted, so that state may be a forced one, whose energy includes the cost of opening the site, or a lower form was missed. The bonds that tie the atom to the surface fall from 7 to 4. By a learned potential, the surface with 2 CO on its Cd atom is metastable by about 3.0 eV.", "r²SCAN+rVV10": 1.86, "HSE06-D3(BJ)": 1.85, "rev-vdW-DF2": 1.71, "RPBE": 2.0, "ωB97M-V": 2.04}, {"member": "SrF₂", "note": "[Sr with 1 CO] + CO → [Sr with 2 CO]. In r²SCAN+rVV10 the last CO's uptake costs energy. Only forms that hold it on this Sr atom were counted, so that state may be a forced one, whose energy includes the cost of opening the site, or a lower form was missed. By a learned potential, the surface with 2 CO on its Sr atom is metastable by about 2.0 eV.", "r²SCAN+rVV10": 1.67, "HSE06-D3(BJ)": 1.66, "rev-vdW-DF2": 1.62, "RPBE": 1.62, "ωB97M-V": 1.77}], "agreement": {"margin": 0.03, "all methods but RPBE": {"on_each_member's_sign": {"agree": 4, "disagree": 0}, "on_each_pair's_order": {"agree": 6, "disagree": 0}}, "all methods": {"on_each_member's_sign": {"agree": 3, "disagree": 1}, "on_each_pair's_order": {"agree": 6, "disagree": 0}}, "HSE06-D3(BJ) against r²SCAN+rVV10": {"on_each_member's_sign": {"agree": 4, "disagree": 0}, "on_each_pair's_order": {"agree": 6, "disagree": 0}, "mean_difference": 0.03, "mean_absolute_difference_as_percent_of_the_mean_size": 2.5, "mean_absolute_difference_in_changes_between_members_as_percent_of_their_mean_size": 4.1}, "rev-vdW-DF2 against r²SCAN+rVV10": {"on_each_member's_sign": {"agree": 4, "disagree": 0}, "on_each_pair's_order": {"agree": 6, "disagree": 0}, "mean_difference": -0.055, "mean_absolute_difference_as_percent_of_the_mean_size": 5.9, "mean_absolute_difference_in_changes_between_members_as_percent_of_their_mean_size": 8.4}, "ωB97M-V against r²SCAN+rVV10": {"on_each_member's_sign": {"agree": 4, "disagree": 0}, "on_each_pair's_order": {"agree": 6, "disagree": 0}, "mean_difference": 0.133, "mean_absolute_difference_as_percent_of_the_mean_size": 8.3, "mean_absolute_difference_in_changes_between_members_as_percent_of_their_mean_size": 7.4}, "RPBE against r²SCAN+rVV10": {"on_each_member's_sign": {"agree": 3, "disagree": 1}, "on_each_pair's_order": {"agree": 6, "disagree": 0}, "mean_difference": 0.172, "mean_absolute_difference_as_percent_of_the_mean_size": 12.3, "mean_absolute_difference_in_changes_between_members_as_percent_of_their_mean_size": 16.7}}}, {"quantity": "the energy for the atom to leave with its ligands, in eV", "methods_and_checks": ["A model of a step in thermal atomic layer etching. Materials and reagents are varied systematically, so this pair needn't be a known or workable etch. Each value is the energy of its equation's right side less the left, so a large positive one is a very unfavourable step. What isn't in square brackets is a gas. Each gas is the one written molecule, though some would condense or form dimers, as those of Al and Ga do strongly. Plane-wave PAW DFT, with no zero-point terms. Learned potentials proposed the structures, r²SCAN+rVV10 converged them, and any other method is a single point on those. RPBE has no dispersion term, so can put a state that dispersion binds, as it does a large adsorbed molecule, far too high. This sort of step hasn't been checked against measurements on surfaces. With two or more ligands on the atom, one search alone can miss a far lower form. "], "members": [{"member": "BaF₂", "note": "[Ba with 2 CO] → [vacancy] + BaF₂(CO)₂.", "r²SCAN+rVV10": 5.84, "HSE06-D3(BJ)": 5.77, "rev-vdW-DF2": 5.31, "RPBE": 3.81, "ωB97M-V": 6.09}, {"member": "CaF₂", "note": "[Ca with 2 CO] → [vacancy] + CaF₂(CO)₂. With 2 CO, a CO is bound side-on, by its O too. In r²SCAN+rVV10 the last CO's uptake costs energy. Only forms that hold it on this Ca atom were counted, so that state may be a forced one, whose energy includes the cost of opening the site, or a lower form was missed. The bonds that tie the atom to the surface fall from 7 to 4. By a learned potential, the surface with 2 CO on its Ca atom is metastable by about 3.0 eV.", "r²SCAN+rVV10": 3.33, "HSE06-D3(BJ)": 3.25, "rev-vdW-DF2": 2.84, "RPBE": 1.4, "ωB97M-V": 3.35}, {"member": "CdF₂", "note": "[Cd with 2 CO] → [vacancy] + CdF₂(CO)₂. In r²SCAN+rVV10 the last CO's uptake costs energy. Only forms that hold it on this Cd atom were counted, so that state may be a forced one, whose energy includes the cost of opening the site, or a lower form was missed. The bonds that tie the atom to the surface fall from 7 to 4. By a learned potential, the surface with 2 CO on its Cd atom is metastable by about 3.0 eV.", "r²SCAN+rVV10": 2.81, "HSE06-D3(BJ)": 2.32, "rev-vdW-DF2": 2.04, "RPBE": 0.3, "ωB97M-V": 2.62}, {"member": "SrF₂", "note": "[Sr with 2 CO] → [vacancy] + SrF₂(CO)₂. In r²SCAN+rVV10 the last CO's uptake costs energy. Only forms that hold it on this Sr atom were counted, so that state may be a forced one, whose energy includes the cost of opening the site, or a lower form was missed. By a learned potential, the surface with 2 CO on its Sr atom is metastable by about 2.0 eV.", "r²SCAN+rVV10": 4.65, "HSE06-D3(BJ)": 4.64, "rev-vdW-DF2": 4.17, "RPBE": 3.06, "ωB97M-V": 4.77}], "agreement": {"margin": 0.03, "all methods but RPBE": {"on_each_member's_sign": {"agree": 4, "disagree": 0}, "on_each_pair's_order": {"agree": 6, "disagree": 0}}, "all methods": {"on_each_member's_sign": {"agree": 4, "disagree": 0}, "on_each_pair's_order": {"agree": 6, "disagree": 0}}, "HSE06-D3(BJ) against r²SCAN+rVV10": {"on_each_member's_sign": {"agree": 4, "disagree": 0}, "on_each_pair's_order": {"agree": 6, "disagree": 0}, "mean_difference": -0.163, "mean_absolute_difference_as_percent_of_the_mean_size": 3.9, "mean_absolute_difference_in_changes_between_members_as_percent_of_their_mean_size": 13.9}, "rev-vdW-DF2 against r²SCAN+rVV10": {"on_each_member's_sign": {"agree": 4, "disagree": 0}, "on_each_pair's_order": {"agree": 6, "disagree": 0}, "mean_difference": -0.568, "mean_absolute_difference_as_percent_of_the_mean_size": 13.7, "mean_absolute_difference_in_changes_between_members_as_percent_of_their_mean_size": 8.7}, "ωB97M-V against r²SCAN+rVV10": {"on_each_member's_sign": {"agree": 4, "disagree": 0}, "on_each_pair's_order": {"agree": 6, "disagree": 0}, "mean_difference": 0.05, "mean_absolute_difference_as_percent_of_the_mean_size": 3.5, "mean_absolute_difference_in_changes_between_members_as_percent_of_their_mean_size": 13.6}, "RPBE against r²SCAN+rVV10": {"on_each_member's_sign": {"agree": 4, "disagree": 0}, "on_each_pair's_order": {"agree": 6, "disagree": 0}, "mean_difference": -2.02, "mean_absolute_difference_as_percent_of_the_mean_size": 48.5, "mean_absolute_difference_in_changes_between_members_as_percent_of_their_mean_size": 27.5}}}, {"quantity": "the energy of the whole removal from this site, in eV", "methods_and_checks": ["A model of a step in thermal atomic layer etching. Materials and reagents are varied systematically, so this pair needn't be a known or workable etch. Each value is the energy of its equation's right side less the left, so a large positive one is a very unfavourable step. What isn't in square brackets is a gas. Each gas is the one written molecule, though some would condense or form dimers, as those of Al and Ga do strongly. Plane-wave PAW DFT, with no zero-point terms. Learned potentials proposed the structures, r²SCAN+rVV10 converged them, and any other method is a single point on those. RPBE has no dispersion term, so can put a state that dispersion binds, as it does a large adsorbed molecule, far too high. This sort of step hasn't been checked against measurements on surfaces. With two or more ligands on the atom, one search alone can miss a far lower form. "], "members": [{"member": "BaF₂", "note": "[surface] + 2 CO → [vacancy] + BaF₂(CO)₂.", "r²SCAN+rVV10": 5.47, "HSE06-D3(BJ)": 5.44, "rev-vdW-DF2": 5.05, "RPBE": 4.06, "ωB97M-V": 5.76}, {"member": "CaF₂", "note": "[surface] + 2 CO → [vacancy] + CaF₂(CO)₂.", "r²SCAN+rVV10": 5.78, "HSE06-D3(BJ)": 5.77, "rev-vdW-DF2": 5.22, "RPBE": 4.26, "ωB97M-V": 6.03}, {"member": "CdF₂", "note": "[surface] + 2 CO → [vacancy] + CdF₂(CO)₂.", "r²SCAN+rVV10": 4.27, "HSE06-D3(BJ)": 3.82, "rev-vdW-DF2": 3.43, "RPBE": 2.3, "ωB97M-V": 4.34}, {"member": "SrF₂", "note": "[surface] + 2 CO → [vacancy] + SrF₂(CO)₂.", "r²SCAN+rVV10": 6.1, "HSE06-D3(BJ)": 6.06, "rev-vdW-DF2": 5.6, "RPBE": 4.65, "ωB97M-V": 6.33}], "agreement": {"margin": 0.03, "all methods but RPBE": {"on_each_member's_sign": {"agree": 4, "disagree": 0}, "on_each_pair's_order": {"agree": 6, "disagree": 0}}, "all methods": {"on_each_member's_sign": {"agree": 4, "disagree": 0}, "on_each_pair's_order": {"agree": 6, "disagree": 0}}, "HSE06-D3(BJ) against r²SCAN+rVV10": {"on_each_member's_sign": {"agree": 4, "disagree": 0}, "on_each_pair's_order": {"agree": 6, "disagree": 0}, "mean_difference": -0.132, "mean_absolute_difference_as_percent_of_the_mean_size": 2.5, "mean_absolute_difference_in_changes_between_members_as_percent_of_their_mean_size": 22.9}, "rev-vdW-DF2 against r²SCAN+rVV10": {"on_each_member's_sign": {"agree": 4, "disagree": 0}, "on_each_pair's_order": {"agree": 6, "disagree": 0}, "mean_difference": -0.58, "mean_absolute_difference_as_percent_of_the_mean_size": 10.7, "mean_absolute_difference_in_changes_between_members_as_percent_of_their_mean_size": 22.8}, "ωB97M-V against r²SCAN+rVV10": {"on_each_member's_sign": {"agree": 4, "disagree": 0}, "on_each_pair's_order": {"agree": 6, "disagree": 0}, "mean_difference": 0.21, "mean_absolute_difference_as_percent_of_the_mean_size": 3.9, "mean_absolute_difference_in_changes_between_members_as_percent_of_their_mean_size": 11.7}, "RPBE against r²SCAN+rVV10": {"on_each_member's_sign": {"agree": 4, "disagree": 0}, "on_each_pair's_order": {"agree": 6, "disagree": 0}, "mean_difference": -1.59, "mean_absolute_difference_as_percent_of_the_mean_size": 29.4, "mean_absolute_difference_in_changes_between_members_as_percent_of_their_mean_size": 30.2}}}, {"quantity": "the energy of the whole removal from the bulk crystal, in eV", "methods_and_checks": ["A model of a step in thermal atomic layer etching. Materials and reagents are varied systematically, so this pair needn't be a known or workable etch. Each value is the energy of its equation's right side less the left, so a large positive one is a very unfavourable step. What isn't in square brackets is a gas. Each gas is the one written molecule, though some would condense or form dimers, as those of Al and Ga do strongly. Plane-wave PAW DFT, with no zero-point terms. Learned potentials proposed the structures, r²SCAN+rVV10 converged them, and any other method is a single point on those. RPBE has no dispersion term, so can put a state that dispersion binds, as it does a large adsorbed molecule, far too high. This sort of step hasn't been checked against measurements on surfaces. With two or more ligands on the atom, one search alone can miss a far lower form. "], "members": [{"member": "BaF₂", "note": "[Ba's share of the crystal] + 2 CO → BaF₂(CO)₂.", "r²SCAN+rVV10": 3.53, "HSE06-D3(BJ)": 3.59, "rev-vdW-DF2": 3.23, "RPBE": 2.55, "ωB97M-V": 3.72}, {"member": "CaF₂", "note": "[Ca's share of the crystal] + 2 CO → CaF₂(CO)₂.", "r²SCAN+rVV10": 3.84, "HSE06-D3(BJ)": 3.89, "rev-vdW-DF2": 3.43, "RPBE": 2.71, "ωB97M-V": 3.97}, {"member": "CdF₂", "note": "[Cd's share of the crystal] + 2 CO → CdF₂(CO)₂.", "r²SCAN+rVV10": 2.79, "HSE06-D3(BJ)": 2.55, "rev-vdW-DF2": 2.18, "RPBE": 1.39, "ωB97M-V": 2.82}, {"member": "SrF₂", "note": "[Sr's share of the crystal] + 2 CO → SrF₂(CO)₂.", "r²SCAN+rVV10": 3.94, "HSE06-D3(BJ)": 3.99, "rev-vdW-DF2": 3.58, "RPBE": 2.89, "ωB97M-V": 4.09}], "agreement": {"margin": 0.03, "all methods but RPBE": {"on_each_member's_sign": {"agree": 4, "disagree": 0}, "on_each_pair's_order": {"agree": 6, "disagree": 0}}, "all methods": {"on_each_member's_sign": {"agree": 4, "disagree": 0}, "on_each_pair's_order": {"agree": 6, "disagree": 0}}, "HSE06-D3(BJ) against r²SCAN+rVV10": {"on_each_member's_sign": {"agree": 4, "disagree": 0}, "on_each_pair's_order": {"agree": 6, "disagree": 0}, "mean_difference": -0.02, "mean_absolute_difference_as_percent_of_the_mean_size": 2.8, "mean_absolute_difference_in_changes_between_members_as_percent_of_their_mean_size": 23.9}, "rev-vdW-DF2 against r²SCAN+rVV10": {"on_each_member's_sign": {"agree": 4, "disagree": 0}, "on_each_pair's_order": {"agree": 6, "disagree": 0}, "mean_difference": -0.42, "mean_absolute_difference_as_percent_of_the_mean_size": 11.9, "mean_absolute_difference_in_changes_between_members_as_percent_of_their_mean_size": 26.1}, "ωB97M-V against r²SCAN+rVV10": {"on_each_member's_sign": {"agree": 4, "disagree": 0}, "on_each_pair's_order": {"agree": 6, "disagree": 0}, "mean_difference": 0.125, "mean_absolute_difference_as_percent_of_the_mean_size": 3.5, "mean_absolute_difference_in_changes_between_members_as_percent_of_their_mean_size": 13.3}, "RPBE against r²SCAN+rVV10": {"on_each_member's_sign": {"agree": 4, "disagree": 0}, "on_each_pair's_order": {"agree": 6, "disagree": 0}, "mean_difference": -1.14, "mean_absolute_difference_as_percent_of_the_mean_size": 32.3, "mean_absolute_difference_in_changes_between_members_as_percent_of_their_mean_size": 35.6}}}]}